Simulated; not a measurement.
{"formula": "Sr2PtScO6", "space_group": "C2/m", "property": "magnetocrystalline anisotropy and orbital moments", "method": {"name": "r²SCAN with spin–orbit coupling, by second variation with a local stand-in for r²SCAN's exchange–correlation kernel in the spins' response", "program": "dft", "known_error": "On 20 ferromagnetic metals in our tests, given their measured structures and orders, it had the measured easy direction for 15 and the anisotropy constant within a factor of two for 10, but another order can reverse its sign."}, "notes": ["These values belong to the calculated collinear order, which may well not be the real one, and another order would have others.", "The finest k-mesh has 2,688 points, with 80 empty bands and a smearing of 0.1 eV.", "An element's sites are numbered as they come in the structure.", "The remaining notes are on the crystal's structure and ground state.", "Without a U, r²SCAN can turn an insulating oxide or halide with moments into a metal.", "The magnetic orders were compared without spin–orbit coupling, which is strong on Pt, and can change which is lowest.", "r²SCAN can give a metal moments that are too large, or that the real one lacks, and can choose the wrong order."], "caution": "The crystal's structure or ground state is in some doubt; see the notes after the results.", "values": {"anisotropy_constant_MJ_per_m3": null}, "structure": {"cell": {"a": 9.77, "b": 5.634, "c": 5.691, "beta": 125.46}, "sites": [["Sr", "4i", 0.2508, 0, 0.7542], ["Pt", "2a", 0, 0, 0], ["Sc", "2d", 0, 0.5, 0.5], ["O", "4i", 0.2439, 0, 0.2995], ["O", "8j", 0.0294, 0.2448, 0.7857]], "relaxed_in": "r²SCAN", "starting_structure": "a guess, made by putting other elements into another crystal's structure, and relaxing or resizing it with learned potentials"}, "ground_state": {"method": "r²SCAN", "program": "dft", "energy_above_hull_meV_per_atom": 0, "magnetic_order": "ferromagnetic"}, "notes_on_the_results": {"notes": ["None of the figures below is given as a value, since it is an oxide or a halide that comes out as a metal, which is often false and then spoils the anisotropy.", "Spin–orbit coupling is added to the collinear state by second variation. In r²SCAN the spin moments within atomic spheres are Pt 0.32, O1 0.09, O2 0.09 μB. The net spin moment gives μ₀M = 0.09 T.", "The easiest direction comes out as [0.61 0 1]. Spins along b cost 1.32 meV per magnetic atom more, and along [1 0 −2], the hardest, 2.53. The barrier between the first two is K = 1.66 MJ/m³, to within about 0.58 from the k-points and their smearing.", "Orbital moments within atomic spheres, in second variation, with the spins along [0.61 0 1] and then along b, and positive where parallel to the atom's spin: Pt 0.148 and 0.126; O1 0.031 and 0.006; O2 0.007 and 0.017 μB.", "The remaining notes are on the crystal's structure and ground state.", "Learned potentials relaxed some other structures of this formula and put them higher, and DFT didn't calculate them, so one may still be lower.", "Spin–orbit coupling takes the ground state's largest spin moment from 0.33 to 0.06 μB."]}, "run_times": {"this_property": ["r²SCAN single point with force-theorem magnetic anisotropy, 2 runs (10 atoms, 336 k-points, spin-polarised): 40 s and 92 s (2,688-point k-mesh for the non-self-consistent bands) on 16 vCPUs (AMD EPYC).", "pymatgen, Ewald sums of magnetic dipoles: 1 s on 4 vCPUs (AMD EPYC).", "Together these used 35 vCPU-minutes."]}}